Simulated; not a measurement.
{"series": "Wet etching by water, helped by acetic acid, with 3 further water molecules: SiF₃ bound to another Si through O", "what_changes": "the group that leaves", "about": "These values are gathered from the members' own records, and the series may have further members that aren't given here. A pair of members is compared in the methods that have both. The methods disagree on it if two put it in opposite orders, each by more than any stated margin, and it's otherwise too close to tell if one is within that margin. Signs are counted likewise. A percentage is null where the mean size is within the margin. Agreement between methods doesn't show that they're right.", "quantities": [{"quantity": "the free-energy barrier at 25 °C, in kJ/mol, as the largest rise from the separate reactants, their complex or an intermediate", "methods_and_checks": ["Each cluster is a free molecule, whose name gives the bond that breaks after a dash, or as atoms 1 and 2 of its SMILES, and one step's rate isn't a film's etch rate. The functionals' values are def2-TZVPD single points by PySCF 2.15.1, in SMD water unless another continuum is named, on B3LYP-D4's structures, which a learned potential proposed, and with B3LYP-D4's vibrations. Any CCSD(T) is Psi4 1.11's DLPNO, with MP2's correction to the basis limit and ωB97M-V's solvation. The separate reactants are the cluster alone, and the etchant with its waters, each at 1 mol/L but for water, which is pure. Every method's barrier is along the path whose top is the lowest found by ωB97M-V, though it may start from a minimum beside that path, and every method's highest free energy is on that same path, which needn't be the lowest by the other methods. These calculations missed their check against measurements. ωB97M-V's barriers are 13 kJ/mol (17%) off on average for molecules in water, and order 49 of 53 clearly different pairs rightly, but its differences are about as far off as the measured ones are large. Against films' etch rates it's 27 kJ/mol (30%) off for Si, Ge and their compounds, and 44 (54%) too low for metals' oxides. It orders only 24 of 35 clear pairs of films rightly, and wrongly makes nitride faster than silica in dilute HF, and Ge slower than Si in H₂O₂.", "Water's own path also runs in such a bath, so a barrier above water's doesn't mean that this etchant slows the step."], "members": [{"member": "SiF₃–OSiH₃", "note": "Associative.", "ωB97M-V": 34.4, "PBE0-D3(BJ)": 38.2, "r²SCAN-D4": 29.7, "LC-ωPBE-D3(BJ)": 35.7, "ωB97M-V in C-PCM": 40.3}, {"member": "SiF₃–OSi(OH)₃", "note": "Associative. Its record lists a doubt.", "ωB97M-V": 40.1, "r²SCAN-D4": 33.4, "LC-ωPBE-D3(BJ)": 42.6, "ωB97M-V in C-PCM": 46.6}]}, {"quantity": "the path's highest free energy above the separate reactants at 25 °C, in kJ/mol", "methods_and_checks": ["Each cluster is a free molecule, whose name gives the bond that breaks after a dash, or as atoms 1 and 2 of its SMILES, and one step's rate isn't a film's etch rate. The functionals' values are def2-TZVPD single points by PySCF 2.15.1, in SMD water unless another continuum is named, on B3LYP-D4's structures, which a learned potential proposed, and with B3LYP-D4's vibrations. Any CCSD(T) is Psi4 1.11's DLPNO, with MP2's correction to the basis limit and ωB97M-V's solvation. The separate reactants are the cluster alone, and the etchant with its waters, each at 1 mol/L but for water, which is pure. Every method's barrier is along the path whose top is the lowest found by ωB97M-V, though it may start from a minimum beside that path, and every method's highest free energy is on that same path, which needn't be the lowest by the other methods. These calculations missed their check against measurements. ωB97M-V's barriers are 13 kJ/mol (17%) off on average for molecules in water, and order 49 of 53 clearly different pairs rightly, but its differences are about as far off as the measured ones are large. Against films' etch rates it's 27 kJ/mol (30%) off for Si, Ge and their compounds, and 44 (54%) too low for metals' oxides. It orders only 24 of 35 clear pairs of films rightly, and wrongly makes nitride faster than silica in dilute HF, and Ge slower than Si in H₂O₂.", "Water's own path also runs in such a bath, so a barrier above water's doesn't mean that this etchant slows the step."], "members": [{"member": "SiF₃–OSiH₃", "ωB97M-V": 34.4, "PBE0-D3(BJ)": 38.2, "r²SCAN-D4": 29.7, "LC-ωPBE-D3(BJ)": 35.7, "ωB97M-V in C-PCM": 40.3}, {"member": "SiF₃–OSi(OH)₃", "ωB97M-V": 40.1, "r²SCAN-D4": 33.4, "LC-ωPBE-D3(BJ)": 42.6, "ωB97M-V in C-PCM": 46.6}]}]}